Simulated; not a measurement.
{"series": "Adsorption of the radicals CH3, NH2, OH and F on a free monolayer of MoS₂, with one top S in 16 missing", "what_changes": "the element", "about": "These values are gathered from the members' own records, and the series may have further members that aren't given here. A pair of members is compared in the methods that have both. The methods disagree on it if two put it in opposite orders, each by more than any stated margin, and it's otherwise too close to tell if one is within that margin. Signs are counted likewise. A percentage is null where the mean size is within the margin. Agreement between methods doesn't show that they're right.", "quantities": [{"quantity": "adsorption energy, in eV", "methods_and_checks": ["Plane-wave PAW DFT, with one adsorbate in a periodic slab's cell. A learned potential proposed the poses, r²SCAN+rVV10 relaxed the best, and the other functionals took its lowest structure, which they relaxed again on metals and left as it was elsewhere, so another form may be lower in them. Each value is for the lowest structure found in which the adsorbate stays whole, counted from the clean slab and the free adsorbate, and is negative for binding. A member that reacted in every start, or in effect in its lowest structure, is missing. Reactions weren't searched for and no barrier was calculated, so a member with no remark on a lower product may be only metastable too. Members can also differ in their cell, as each one's coverage shows, and unlike surfaces in their slab's thickness and in how fully they're ended."], "members": [{"member": "NH2", "note": "0.7 per nm²; N bonded to the surface's Mo at 2.18 Å, hydrogen-bonded; its class is unchecked against measurements", "r²SCAN+rVV10": -3.2, "rev-vdW-DF2": -3.14, "RPBE-D3": -2.87, "HSE06-D3": -3.49, "ωB97M-V": -3.79}, {"member": "OH", "note": "0.7 per nm²; O bonded to the surface's Mo at 2.14 Å; its class is unchecked against measurements", "r²SCAN+rVV10": -3.86, "rev-vdW-DF2": -3.8, "RPBE-D3": -3.37, "HSE06-D3": -3.84, "ωB97M-V": -4.25}, {"member": "F", "note": "0.7 per nm²; F bonded to the surface's Mo at 2.14 Å; its class is unchecked against measurements", "r²SCAN+rVV10": -4.5, "rev-vdW-DF2": -4.44, "RPBE-D3": -3.99, "HSE06-D3": -4.29, "ωB97M-V": -4.75}], "agreement": {"margin": 0.05, "all methods": {"on_each_member's_sign": {"agree": 3, "disagree": 0}, "on_each_pair's_order": {"agree": 3, "disagree": 0}}, "rev-vdW-DF2 against r²SCAN+rVV10": {"on_each_member's_sign": {"agree": 3, "disagree": 0}, "on_each_pair's_order": {"agree": 3, "disagree": 0}, "mean_difference": 0.06, "mean_absolute_difference_as_percent_of_the_mean_size": 1.6, "mean_absolute_difference_in_changes_between_members_as_percent_of_their_mean_size": 0.0}, "RPBE-D3 against r²SCAN+rVV10": {"on_each_member's_sign": {"agree": 3, "disagree": 0}, "on_each_pair's_order": {"agree": 3, "disagree": 0}, "mean_difference": 0.443, "mean_absolute_difference_as_percent_of_the_mean_size": 11.5, "mean_absolute_difference_in_changes_between_members_as_percent_of_their_mean_size": 13.8}, "HSE06-D3 against r²SCAN+rVV10": {"on_each_member's_sign": {"agree": 3, "disagree": 0}, "on_each_pair's_order": {"agree": 3, "disagree": 0}, "mean_difference": -0.02, "mean_absolute_difference_as_percent_of_the_mean_size": 4.5, "mean_absolute_difference_in_changes_between_members_as_percent_of_their_mean_size": 38.5}, "ωB97M-V against r²SCAN+rVV10": {"on_each_member's_sign": {"agree": 3, "disagree": 0}, "on_each_pair's_order": {"agree": 3, "disagree": 0}, "mean_difference": -0.41, "mean_absolute_difference_as_percent_of_the_mean_size": 10.6, "mean_absolute_difference_in_changes_between_members_as_percent_of_their_mean_size": 26.2}}}]}